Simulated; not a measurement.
{"subject": "Diffusion of C as an interstitial along the Σ11 (113)[1-10] symmetric tilt boundary of CoSi2 (fluorite)", "series": ["Interstitials diffusing along the Σ11 (113)[1-10] symmetric tilt boundary of CoSi2 (fluorite), in which the moving element changes", "Diffusion of C as an interstitial along grain boundaries of CoSi2 (fluorite), in which the boundary changes"], "method": "Plane-wave PAW r²SCAN, at a cutoff of 510 eV, with no spin–orbit coupling, zero-point energy, tunnelling or entropy. The periodic cell has 180 sites and one defect, 8.4 Å from its images. Its size is fixed, as are the atoms at its second boundary, 12.1 Å away. The perfect crystal's cell has 96 sites, and meshes that are about as dense. A learned potential proposed the defect's forms and the hops between them, some of several atoms at once, within about 4.5 Å of the boundary. An optimiser of ours then relaxed on r²SCAN's forces the forms that might be lowest, and the forms and saddles of the lowest routes, aiming at 0.03 eV/Å, on 4 k-points and with a Gaussian smearing of 0.25 eV. Those runs had no spin. Hops in which atoms pass from site to site in a ring round the cell, or that take an antisite about half its width from the rest of the defect, were left out. Each relaxed hop was traced from end to end, in steps that move no atom by more than about 1 Å, so a short one may have no points but its ends and its top. No frequencies were calculated. Each energy is a single point on 25 k-points, with a search for lower electronic states, extrapolated from a smearing of 0.15 eV. There the program solves a few k-points and interpolates to the rest, and the search's trials take a coarser mesh. The other methods are such single points on r²SCAN's deciding structures, on 25 k-points, scaled to their own volume of CoSi2: PBEsol (390 eV, lengths × 0.9993) and RPBE (390 eV, lengths × 1.0144). Lengths, charges and moments are r²SCAN's. A route is a chain of hops that carries C on without end, at least partly along the named direction, and its migration barrier is its highest point over that defect's lowest form. Each migration barrier counts from the lowest state in its own cell, so where the boundary binds the mover it can have a higher one than the crystal and still carry more.", "known_errors": "In random cases without a gap, a second search, twice as hard and on another potential, changed the easiest direction's value by 0.03 eV on average (2% of the mean value), and by over 0.1 eV in 4 of 32, and the other direction's by 0.02 eV on average (1% of the mean value), and by over 0.1 eV in 3 of 32. In tests, mostly of metals' grain boundaries, a new search in a cell of about twice the area changed the easiest direction's value by 0.15 eV on average (8% of the mean value), and by over 0.1 eV in 7 of 12, and the other direction's by 0.13 eV on average (6% of the mean value), and by over 0.1 eV in 3 of 11. One ordered boundary or interface at 0 K isn't a real one, which is more disordered and has many routes. ", "lab_check": "Too few measurements could be compared to pass or fail our migration barriers in conducting compounds. The mean error of r²SCAN was 1.56 eV for 3 loosely measured activation energies of guests in films of TiN (205% of their size, with all of ours too high). Such measurements disagree widely, and a film may have open gaps between its grains.", "clean_boundary": {"method": "r²SCAN", "crystal": "fluorite", "sigma": 11, "disorientation_deg": 50.48, "energy_J_m2": 1.024, "excess_volume_A": 0.06, "roomiest_hole_radius_A": 2.29, "roomiest_hole_radius_in_the_bulk_A": 2.3, "repeat_in_coincidence_cells": 2, "found_by": "A search of 2,272 trials on interatomic potentials, ranked by the learned PET-MAD, varied the grains' slide, the boundary's number of atoms and its repeat, at the crystal's composition. r²SCAN relaxed the lowest candidates, and this is the lowest of those that ended soundly, or the simplest that ties with it."}, "doubts": ["Some of these results are doubtful; see the notes after them."], "in_the_perfect_crystal": [{"defect": "C as an interstitial", "searched": {"PET-MAD": {"starts": 29, "forms": 5, "paths": 124}, "r²SCAN": {"forms": 5, "paths": 1, "further_tops_looked_at": 5}}, "forms": [{"form": "A", "C": {"neighbours_A": {"Si": [2.11, 2.12, 2.13, 2.13, 2.23, 2.57, 2.57, 2.63]}, "next_atom_beyond_those_A": 3.49, "Voronoi_volume_A3": 10.4, "Bader_charge_e": -2.27}, "antisites": ["C on Co"], "atoms_between_sites": ["Co"], "host_atoms_well_off_their_sites": 1, "over_the_lowest_form_eV": {"r²SCAN": 0.0}}, {"form": "B", "C": {"neighbours_A": {"Si": [1.74, 1.74], "Co": [1.81, 1.82]}, "next_atom_beyond_those_A": 3.02, "Voronoi_volume_A3": 10.2, "Bader_charge_e": -2.05}, "over_the_lowest_form_eV": {"r²SCAN": 0.9}}, {"form": "C", "C": {"neighbours_A": {"Si": [1.75, 2.14, 2.31, 2.33], "Co": [2.04, 2.04, 2.1]}, "next_atom_beyond_those_A": 2.87, "Voronoi_volume_A3": 9.1, "Bader_charge_e": -1.87}, "over_the_lowest_form_eV": {"r²SCAN": 1.46}}], "main_hops": [{"hop": 1, "between_forms": ["B", "C"], "atoms_that_move_A": [["C", 1.1]], "C_at_the_top": {"neighbours_A": {"Si": [1.73, 1.97, 2.09], "Co": [1.87, 2.25]}, "next_atom_beyond_those_A": 2.53, "Voronoi_volume_A3": 10.1, "Bader_charge_e": -2.06}, "top_over_its_two_ends_eV": {"r²SCAN": [0.62, 0.06]}, "top_over_the_lowest_form_eV": {"r²SCAN": 1.52}}], "lowest_route_in_any_direction": {"hops_in_a_repeat": 4, "repeat_A": 3.76, "highest_hop": 1, "migration_barrier_eV": {"r²SCAN": 1.52, "PBEsol": 1.54, "RPBE": 1.18}}}], "at_the_boundary": [{"defect": "C as an interstitial", "searched": {"PET-MAD": {"starts": 200, "forms": 142, "paths": 633}, "r²SCAN": {"forms": 29, "paths": 16, "further_tops_looked_at": 19}}, "forms": [{"form": "A", "C": {"height_A": 0.04, "neighbours_A": {"Si": [1.88, 1.9, 2.02], "Co": [2.09, 2.17]}, "next_atom_beyond_those_A": 2.92, "Voronoi_volume_A3": 10.6, "moment_muB": -0.0}, "over_the_lowest_form_eV": {"r²SCAN": 0.0}}, {"form": "B", "C": {"height_A": 0.05, "neighbours_A": {"Si": [1.88, 1.9, 2.03], "Co": [2.1, 2.19]}, "next_atom_beyond_those_A": 2.86, "Voronoi_volume_A3": 10.6}, "over_the_lowest_form_eV": {"r²SCAN": 0.08}}, {"form": "C", "C": {"height_A": 0.12, "neighbours_A": {"Si": [1.83, 1.83], "Co": [1.94, 2.0, 2.01]}, "next_atom_beyond_those_A": 2.88, "Voronoi_volume_A3": 9.3, "moment_muB": 0.01}, "over_the_lowest_form_eV": {"r²SCAN": 0.27}}, {"form": "D", "C": {"height_A": 2.21, "neighbours_A": {"Si": [1.85, 1.91, 1.96], "Co": [1.94, 2.02]}, "next_atom_beyond_those_A": 2.55, "Voronoi_volume_A3": 9.4, "moment_muB": 0.0}, "atoms_between_sites": ["C", "Si"], "host_atoms_well_off_their_sites": 1, "over_the_lowest_form_eV": {"r²SCAN": 0.43}}, {"form": "E", "C": {"height_A": 0.1, "neighbours_A": {"Si": [1.84, 1.9, 1.91], "Co": [1.96, 2.15, 2.31]}, "next_atom_beyond_those_A": 2.71, "Voronoi_volume_A3": 9.5, "moment_muB": -0.0}, "over_the_lowest_form_eV": {"r²SCAN": 0.5}}, {"form": "F", "C": {"height_A": 0.11, "neighbours_A": {"Si": [1.84, 1.9, 1.92], "Co": [1.96, 2.15, 2.33]}, "next_atom_beyond_those_A": 2.71, "Voronoi_volume_A3": 9.5, "moment_muB": -0.0}, "over_the_lowest_form_eV": {"r²SCAN": 0.5}}, {"form": "G", "C": {"height_A": 0.87, "neighbours_A": {"Si": [1.82, 1.85, 1.86], "Co": [1.93]}, "next_atom_beyond_those_A": 2.9, "Voronoi_volume_A3": 11.0}, "over_the_lowest_form_eV": {"r²SCAN": 0.51}}, {"form": "H", "C": {"height_A": 0.87, "neighbours_A": {"Si": [1.83, 1.85, 1.86], "Co": [1.93]}, "next_atom_beyond_those_A": 2.97, "Voronoi_volume_A3": 11.0}, "over_the_lowest_form_eV": {"r²SCAN": 0.53}}, {"form": "I", "C": {"height_A": 1.65, "neighbours_A": {"Si": [1.79, 1.81, 1.89], "Co": [2.05, 2.28]}, "next_atom_beyond_those_A": 2.8, "Voronoi_volume_A3": 10.3}, "over_the_lowest_form_eV": {"r²SCAN": 0.56}}, {"form": "J", "C": {"height_A": 1.37, "neighbours_A": {"Si": [1.83, 1.83, 1.88], "Co": [1.91]}, "next_atom_beyond_those_A": 2.5, "Voronoi_volume_A3": 10.0}, "over_the_lowest_form_eV": {"r²SCAN": 0.74}}, {"form": "K", "C": {"height_A": 0.67, "neighbours_A": {"Co": [1.85, 2.1], "Si": [1.86, 1.92, 1.99]}, "next_atom_beyond_those_A": 3.02, "Voronoi_volume_A3": 9.7, "moment_muB": 0.01}, "over_the_lowest_form_eV": {"r²SCAN": 0.84}}, {"form": "L", "C": {"height_A": 1.62, "neighbours_A": {"Si": [1.78, 1.81, 1.87], "Co": [2.04, 2.32]}, "next_atom_beyond_those_A": 2.69, "Voronoi_volume_A3": 9.9}, "over_the_lowest_form_eV": {"r²SCAN": 0.87}}, {"form": "M", "C": {"height_A": 0.98, "neighbours_A": {"Si": [1.83, 1.86, 1.88], "Co": [2.16, 2.2]}, "next_atom_beyond_those_A": 3.01, "Voronoi_volume_A3": 9.9}, "atoms_between_sites": ["C", "Si", "Si"], "host_atoms_well_off_their_sites": 2, "over_the_lowest_form_eV": {"r²SCAN": 1.04}}, {"form": "N", "C": {"height_A": 0.8, "neighbours_A": {"Si": [1.78, 1.94, 2.0, 2.11], "Co": [1.83]}, "next_atom_beyond_those_A": 2.72, "Voronoi_volume_A3": 9.0}, "over_the_lowest_form_eV": {"r²SCAN": 1.32}}], "main_hops": [{"hop": 1, "between_forms": ["G", "A"], "atoms_that_move_A": [["C", 1.52]], "C_at_the_top": {"height_A": 0.44, "neighbours_A": {"Si": [1.83, 1.86], "Co": [1.9]}, "next_atom_beyond_those_A": 2.38, "Voronoi_volume_A3": 11.6}, "top_over_its_two_ends_eV": {"r²SCAN": [0.43, 0.94]}, "top_over_the_lowest_form_eV": {"r²SCAN": 0.94}}, {"hop": 2, "between_forms": ["A", "H"], "atoms_that_move_A": [["C", 1.73]], "C_at_the_top": {"height_A": 0.43, "neighbours_A": {"Si": [1.83, 1.86], "Co": [1.9]}, "next_atom_beyond_those_A": 2.4, "Voronoi_volume_A3": 11.5}, "top_over_its_two_ends_eV": {"r²SCAN": [1.02, 0.49]}, "top_over_the_lowest_form_eV": {"r²SCAN": 1.02}}, {"hop": 3, "between_forms": ["J", "D"], "atoms_that_move_A": [["C", 1.73], ["Si", 1.08]], "C_at_the_top": {"height_A": 1.71, "neighbours_A": {"Si": [1.77, 1.85, 1.86], "Co": [2.1, 2.14]}, "next_atom_beyond_those_A": 2.77, "Voronoi_volume_A3": 9.2}, "top_over_its_two_ends_eV": {"r²SCAN": [0.34, 0.65]}, "top_over_the_lowest_form_eV": {"r²SCAN": 1.08}}, {"hop": 4, "between_forms": ["D", "L"], "atoms_that_move_A": [["C", 1.91], ["Si", 1.15]], "C_at_the_top": {"height_A": 1.7, "neighbours_A": {"Si": [1.77, 1.84, 1.86], "Co": [2.11, 2.18]}, "next_atom_beyond_those_A": 2.75, "Voronoi_volume_A3": 9.3, "moment_muB": -0.0}, "top_over_its_two_ends_eV": {"r²SCAN": [0.8, 0.36]}, "top_over_the_lowest_form_eV": {"r²SCAN": 1.23}}, {"hop": 5, "between_forms": ["I", "C"], "atoms_that_move_A": [["C", 3.04]], "C_at_the_top": {"height_A": 0.79, "neighbours_A": {"Co": [1.8, 1.83], "Si": [1.86, 2.15, 2.16]}, "next_atom_beyond_those_A": 2.7, "Voronoi_volume_A3": 9.2}, "top_over_its_two_ends_eV": {"r²SCAN": [1.23, 1.52]}, "top_over_the_lowest_form_eV": {"r²SCAN": 1.79}}, {"hop": 6, "between_forms": ["F", "M"], "atoms_that_move_A": [["C", 2.19], ["Si", 1.54], ["Si", 1.26]], "C_at_the_top": {"height_A": 1.12, "neighbours_A": {"Si": [1.93, 2.01], "Co": [1.99, 2.11, 2.19]}, "next_atom_beyond_those_A": 2.49, "Voronoi_volume_A3": 9.3, "moment_muB": -0.0}, "top_over_its_two_ends_eV": {"r²SCAN": [1.49, 0.94]}, "top_over_the_lowest_form_eV": {"r²SCAN": 1.99}}, {"hop": 7, "between_forms": ["E", "K"], "atoms_that_move_A": [["C", 2.15], ["Si", 0.9]], "C_at_the_top": {"height_A": 0.67, "neighbours_A": {"Si": [1.81, 2.03, 2.11], "Co": [2.03, 2.07]}, "next_atom_beyond_those_A": 2.69, "Voronoi_volume_A3": 9.8, "moment_muB": -0.01}, "top_over_its_two_ends_eV": {"r²SCAN": [1.64, 1.29]}, "top_over_the_lowest_form_eV": {"r²SCAN": 2.14}}, {"hop": 8, "between_forms": ["M", "N"], "atoms_that_move_A": [["Si", 1.92], ["Si", 1.63]], "Si_at_the_top": {"height_A": 1.52, "neighbours_A": {"C": [1.73], "Co": [2.03]}, "next_atom_beyond_those_A": 2.37, "Voronoi_volume_A3": 11.8, "moment_muB": 0.01}, "top_over_its_two_ends_eV": {"r²SCAN": [1.36, 1.09]}, "top_over_the_lowest_form_eV": {"r²SCAN": 2.41}}], "lowest_route_along_[1-10]": {"hops_in_a_repeat": 8, "repeat_A": {"[1-10]": 7.52, "[33-2]": 0.0}, "highest_hop": 4, "migration_barrier_eV": {"r²SCAN": 1.23, "PBEsol": 1.15, "RPBE": 0.99}}, "lowest_route_along_[33-2]": {"hops_in_a_repeat": 7, "repeat_A": {"[1-10]": 1.88, "[33-2]": 6.23}, "highest_hop": 8, "migration_barrier_eV": {"r²SCAN": 2.41, "PBEsol": 2.28, "RPBE": 2.13}}}], "result": {"in the perfect crystal": {"migration_barrier_eV": {"r²SCAN": 1.52, "PBEsol": 1.54, "RPBE": 1.18}}, "along [1-10]": {"migration_barrier_eV": {"r²SCAN": 1.23, "PBEsol": 1.15, "RPBE": 0.99}}, "along [33-2]": {"migration_barrier_eV": {"r²SCAN": 2.41, "PBEsol": 2.28, "RPBE": 2.13}}, "segregation_energy_eV_negative_if_bound": {"r²SCAN": -0.84, "PBEsol": -0.69, "RPBE": -0.93}, "easiest_top_over_the_lowest_state_in_the_perfect_crystal_eV": {"r²SCAN": 0.39, "PBEsol": 0.46, "RPBE": 0.07}, "easiest_direction_less_the_perfect_crystal_eV": {"r²SCAN": -0.29, "PBEsol": -0.39, "RPBE": -0.19}, "agreement": "The methods agree on the sign. In r²SCAN, PBEsol and RPBE the migration barrier is lower along the boundary. They span 0.20 eV, or 51% of the largest.", "with_the_segregation_energy_counted": {"about": "That difference plus the segregation energy is the change in the activation energy of the flux that this defect carries, while it's dilute and in equilibrium with the perfect crystal. A strongly bound one soon fills its sites, and then gains less. Another defect may carry more.", "easiest_direction_less_the_perfect_crystal_eV": {"r²SCAN": -1.12, "PBEsol": -1.08, "RPBE": -1.11}, "agreement": "The methods agree on the sign. In r²SCAN, PBEsol and RPBE that flux has a lower activation energy along the boundary. They span 0.04 eV, or 4% of the largest."}, "log10_rates": {"about": "The common logarithm of (kT/h) exp(−E/kT), per second, with that migration barrier as E. The prefactor is assumed, and entropies and correlation are left out, so it may be off by a few powers of ten. It's for a defect that is already there.", "at_100_C": {"easiest direction": {"r²SCAN": -3.7, "PBEsol": -2.6, "RPBE": -0.5, "spread": 3.2}, "perfect crystal": {"r²SCAN": -7.6, "PBEsol": -7.9, "RPBE": -3.0, "spread": 4.9}}, "at_400_C": {"easiest direction": {"r²SCAN": 3.9, "PBEsol": 4.5, "RPBE": 5.7, "spread": 1.8}, "perfect crystal": {"r²SCAN": 1.8, "PBEsol": 1.6, "RPBE": 4.3, "spread": 2.7}}}}, "structures": {"of": "C as an interstitial, at the boundary, relaxed in r²SCAN", "cell_A": [[9.3966, 6.233, 0.0], [-5.638, 6.233, 0.0], [0.0, 0.0, 24.167]], "boundary_at_z_A": 12.08, "symbols": "Si Si Si Si Si Si Si Si Co Si Si Co Co Si Si Si Si Si Si Si Si Co Si Si Co Co Co Co Si Si Si Si Co Co Si Si Si Si Co Co Si Si Si Si Co Co Si Si Si Si Co Co Si Si Si Si Co Co Si Si Co Si Si Co Co Si Si Si Si Si Si Co Co Si Si Si Si Co Co Si Si Si Si Co Co Si Si Si Si Co Co Si Si Si Si Co Co Si Si Si Si Co Co Co Co Si Si Si Si Co Co Si Si Si Si Co Co Si Si Si Si Co Co Si Si Si Si Co Co Si Si Si Si Co Co Si Si Co Si Si Co Co Si Si Si Si Si Si Co Co Si Si Si Si Co Co Si Si Si Si Co Co Si Si Si Si Co Co Si Si Si Si Co Co Si Si Si Si Co Co C", "lowest_form_A": [[5.77, 3.02, 0.04], [1.75, 3.0, 0.04], [3.74, 4.72, 1.1], [7.53, 4.78, 1.14], [3.75, 0.21, 1.38], [7.53, 0.15, 1.49], [1.9, 6.19, 22.57], [3.75, 0.09, 22.69], [7.51, 2.23, 22.85], [7.52, 4.69, 23.04], [3.75, 4.53, 23.04], [1.81, 0.6, 24.09], [5.7, 0.65, 24.14], [7.65, 9.26, 0.04], [3.63, 9.23, 0.04], [5.62, 10.95, 1.1], [9.41, 11.02, 1.14], [5.63, 6.44, 1.38], [9.41, 6.39, 1.49], [3.78, 12.42, 22.57], [5.63, 6.33, 22.69], [9.39, 8.46, 22.85], [9.4, 10.92, 23.04], [5.63, 10.76, 23.04], [3.69, 6.83, 24.09], [7.58, 6.89, 24.14], [5.64, 4.11, 2.03], [1.87, 4.05, 2.05], [5.64, 1.8, 2.28], [1.88, 1.77, 2.28], [3.77, 3.49, 3.27], [7.5, 3.49, 3.28], [3.76, 1.21, 3.44], [7.51, 1.21, 3.48], [1.87, 5.2, 4.04], [5.64, 5.2, 4.05], [1.88, 0.65, 4.72], [5.63, 0.66, 4.74], [3.76, 4.63, 5.24], [7.52, 4.63, 5.25], [3.76, 2.32, 5.53], [7.5, 2.33, 5.55], [1.87, 4.06, 6.42], [5.63, 4.06, 6.42], [1.88, 1.76, 6.71], [5.63, 1.76, 6.76], [3.74, 5.74, 7.22], [7.53, 5.74, 7.22], [7.51, 1.21, 7.96], [3.74, 1.19, 7.95], [5.64, 5.18, 8.48], [1.86, 5.19, 8.49], [1.88, 2.87, 8.66], [5.61, 2.89, 8.73], [7.52, 4.62, 9.54], [3.79, 4.58, 9.58], [7.5, 2.39, 10.01], [3.71, 2.29, 10.0], [7.5, 0.08, 10.49], [5.65, 6.17, 10.48], [1.88, 4.04, 10.77], [1.86, 1.56, 10.95], [5.6, 1.69, 10.93], [7.76, 5.81, 11.98], [3.67, 5.53, 12.07], [3.58, 3.19, 12.13], [7.06, 3.53, 12.09], [5.63, 1.53, 13.18], [1.86, 1.46, 13.22], [5.62, 6.06, 13.64], [1.87, 6.12, 13.57], [3.74, 2.14, 14.12], [7.49, 2.25, 14.11], [3.73, 4.44, 14.45], [7.58, 4.46, 14.5], [5.61, 2.75, 15.38], [1.89, 2.77, 15.39], [5.65, 5.03, 15.59], [1.87, 5.06, 15.58], [7.51, 1.08, 16.11], [3.76, 1.05, 16.14], [7.53, 5.61, 16.85], [3.76, 5.6, 16.85], [5.64, 1.62, 17.35], [1.89, 1.63, 17.36], [5.64, 3.92, 17.66], [1.88, 3.93, 17.65], [7.52, 2.19, 18.52], [3.77, 2.19, 18.54], [7.53, 4.5, 18.83], [3.76, 4.49, 18.86], [5.65, 0.51, 19.34], [1.88, 0.51, 19.34], [1.87, 5.06, 20.04], [5.65, 5.06, 20.05], [3.76, 1.06, 20.6], [7.52, 1.07, 20.6], [7.51, 3.38, 20.77], [3.76, 3.35, 20.83], [1.95, 1.62, 21.77], [5.56, 1.65, 21.79], [1.85, 3.91, 22.08], [5.66, 3.96, 22.1], [7.52, 10.34, 2.03], [3.75, 10.28, 2.05], [7.51, 8.03, 2.28], [3.76, 8.0, 2.28], [5.65, 9.72, 3.27], [9.38, 9.72, 3.28], [5.64, 7.44, 3.45], [9.39, 7.45, 3.48], [3.76, 11.43, 4.04], [7.52, 11.44, 4.05], [3.76, 6.88, 4.72], [7.51, 6.89, 4.74], [5.64, 10.86, 5.24], [9.39, 10.87, 5.25], [5.64, 8.56, 5.54], [9.39, 8.57, 5.54], [3.76, 10.29, 6.41], [7.51, 10.3, 6.43], [3.75, 7.99, 6.73], [7.52, 8.0, 6.75], [5.64, 11.98, 7.22], [9.39, 11.98, 7.24], [9.4, 7.44, 7.94], [5.63, 7.43, 7.92], [7.5, 11.41, 8.5], [3.8, 11.41, 8.48], [3.76, 9.09, 8.68], [7.5, 9.13, 8.73], [9.32, 10.88, 9.67], [5.7, 10.82, 9.7], [9.43, 8.6, 9.98], [5.61, 8.49, 10.01], [9.39, 6.3, 10.46], [7.5, 12.38, 10.6], [3.76, 10.23, 10.76], [3.73, 7.81, 10.97], [7.54, 7.98, 10.95], [9.45, 11.9, 12.0], [5.59, 11.81, 12.06], [5.54, 9.45, 12.12], [9.49, 9.5, 12.12], [7.55, 7.79, 13.2], [3.73, 7.72, 13.22], [7.52, 12.27, 13.47], [3.76, 12.34, 13.6], [5.64, 8.35, 14.12], [9.41, 8.46, 14.15], [5.65, 10.67, 14.37], [9.4, 10.74, 14.38], [7.51, 8.99, 15.37], [3.76, 9.0, 15.36], [7.52, 11.27, 15.54], [3.81, 11.28, 15.6], [9.41, 7.3, 16.14], [5.64, 7.29, 16.17], [9.39, 11.84, 16.82], [5.67, 11.84, 16.86], [7.52, 7.86, 17.35], [3.75, 7.86, 17.34], [7.52, 10.16, 17.64], [3.78, 10.15, 17.66], [9.4, 8.43, 18.52], [5.64, 8.42, 18.53], [9.4, 10.74, 18.82], [5.65, 10.72, 18.87], [7.53, 6.74, 19.34], [3.75, 6.74, 19.34], [3.76, 11.29, 20.05], [7.53, 11.29, 20.05], [5.64, 7.29, 20.59], [9.4, 7.3, 20.6], [9.39, 9.62, 20.77], [5.65, 9.58, 20.83], [3.83, 7.86, 21.77], [7.44, 7.88, 21.79], [3.73, 10.14, 22.09], [7.54, 10.19, 22.1], [5.79, 5.09, 12.04]], "top_of_the_easiest_route_A": [[5.77, 3.02, 0.04], [1.75, 3.0, 0.04], [3.74, 4.72, 1.1], [7.53, 4.78, 1.14], [3.75, 0.21, 1.38], [7.53, 0.15, 1.49], [1.9, 6.19, 22.57], [3.75, 0.09, 22.69], [7.51, 2.23, 22.85], [7.52, 4.69, 23.04], [3.75, 4.53, 23.04], [1.81, 0.6, 24.09], [5.7, 0.65, 24.14], [7.65, 9.26, 0.04], [3.63, 9.23, 0.04], [5.62, 10.95, 1.1], [9.41, 11.02, 1.14], [5.63, 6.44, 1.38], [9.41, 6.39, 1.49], [3.78, 12.42, 22.57], [5.63, 6.33, 22.69], [9.39, 8.46, 22.85], [9.4, 10.92, 23.04], [5.63, 10.76, 23.04], [3.69, 6.83, 24.09], [7.58, 6.89, 24.14], [5.65, 4.11, 2.03], [1.87, 4.05, 2.05], [5.65, 1.8, 2.28], [1.89, 1.77, 2.28], [3.77, 3.49, 3.27], [7.51, 3.49, 3.28], [3.77, 1.21, 3.45], [7.53, 1.22, 3.48], [1.9, 5.2, 4.03], [5.65, 5.21, 4.05], [1.9, 0.65, 4.72], [5.64, 0.67, 4.74], [3.77, 4.64, 5.23], [7.53, 4.64, 5.25], [3.78, 2.33, 5.54], [7.55, 2.34, 5.55], [1.9, 4.07, 6.41], [5.65, 4.08, 6.42], [1.89, 1.76, 6.72], [5.67, 1.79, 6.75], [3.77, 5.76, 7.22], [7.55, 5.75, 7.24], [7.55, 1.22, 7.94], [3.78, 1.22, 7.94], [5.65, 5.22, 8.46], [1.9, 5.2, 8.48], [1.9, 2.88, 8.65], [5.68, 2.94, 8.71], [7.47, 4.64, 9.65], [3.86, 4.65, 9.67], [7.6, 2.37, 9.97], [3.78, 2.36, 9.97], [7.52, 0.1, 10.45], [5.64, 6.2, 10.55], [1.89, 4.03, 10.72], [1.93, 1.62, 10.91], [5.69, 1.76, 10.93], [7.47, 5.61, 11.82], [3.62, 5.6, 12.03], [3.62, 3.24, 12.1], [7.57, 3.25, 12.1], [5.63, 1.54, 13.16], [1.81, 1.44, 13.19], [5.5, 5.98, 13.43], [1.86, 6.11, 13.57], [3.73, 2.11, 14.09], [7.5, 2.19, 14.14], [3.69, 4.42, 14.38], [7.35, 4.36, 14.55], [5.56, 2.71, 15.38], [1.91, 2.74, 15.39], [5.53, 5.0, 15.58], [1.82, 5.02, 15.56], [7.49, 1.04, 16.14], [3.74, 1.03, 16.14], [7.47, 5.59, 16.84], [3.7, 5.59, 16.86], [5.62, 1.6, 17.35], [1.89, 1.62, 17.36], [5.6, 3.91, 17.66], [1.87, 3.92, 17.65], [7.49, 2.18, 18.53], [3.75, 2.18, 18.54], [7.5, 4.49, 18.81], [3.74, 4.48, 18.87], [5.63, 0.5, 19.34], [1.86, 0.5, 19.35], [1.85, 5.05, 20.05], [5.63, 5.05, 20.05], [3.76, 1.05, 20.6], [7.51, 1.07, 20.6], [7.5, 3.38, 20.76], [3.76, 3.34, 20.84], [1.95, 1.62, 21.77], [5.55, 1.64, 21.79], [1.85, 3.91, 22.09], [5.66, 3.96, 22.1], [7.52, 10.34, 2.03], [3.75, 10.28, 2.05], [7.52, 8.03, 2.28], [3.77, 8.0, 2.28], [5.65, 9.72, 3.27], [9.39, 9.72, 3.28], [5.66, 7.45, 3.45], [9.4, 7.45, 3.48], [3.77, 11.43, 4.04], [7.53, 11.44, 4.04], [3.78, 6.89, 4.72], [7.52, 6.9, 4.74], [5.65, 10.87, 5.24], [9.42, 10.88, 5.24], [5.67, 8.56, 5.54], [9.41, 8.57, 5.54], [3.78, 10.3, 6.42], [7.54, 10.29, 6.41], [3.8, 8.0, 6.73], [7.54, 8.01, 6.76], [5.66, 11.98, 7.23], [9.45, 12.0, 7.21], [9.42, 7.44, 7.96], [5.67, 7.45, 7.98], [7.57, 11.44, 8.43], [3.78, 11.4, 8.49], [3.82, 9.11, 8.68], [7.54, 9.14, 8.75], [9.35, 10.88, 9.64], [5.77, 10.85, 9.62], [9.43, 8.6, 10.0], [5.67, 8.55, 10.06], [9.4, 6.33, 10.4], [7.62, 12.48, 10.47], [3.83, 10.31, 10.86], [3.79, 7.83, 10.97], [7.58, 7.95, 11.1], [9.52, 11.94, 11.96], [5.76, 11.91, 11.72], [5.6, 9.48, 12.16], [9.57, 9.53, 12.1], [7.6, 7.49, 13.41], [3.73, 7.7, 13.22], [7.52, 12.27, 13.4], [4.26, 11.81, 13.22], [5.64, 8.27, 14.16], [9.43, 8.61, 14.14], [5.68, 10.46, 14.59], [9.35, 10.81, 14.3], [7.54, 8.96, 15.38], [3.74, 8.96, 15.38], [7.49, 11.27, 15.54], [3.74, 11.32, 15.5], [9.41, 7.34, 16.14], [5.61, 7.24, 16.18], [9.36, 11.82, 16.82], [5.62, 11.84, 16.84], [7.5, 7.83, 17.35], [3.73, 7.86, 17.35], [7.5, 10.15, 17.64], [3.74, 10.17, 17.62], [9.39, 8.41, 18.52], [5.62, 8.41, 18.53], [9.38, 10.72, 18.82], [5.62, 10.72, 18.83], [7.51, 6.74, 19.35], [3.74, 6.74, 19.34], [3.74, 11.28, 20.04], [7.51, 11.28, 20.04], [5.64, 7.29, 20.6], [9.39, 7.3, 20.6], [9.38, 9.61, 20.77], [5.64, 9.58, 20.82], [3.82, 7.86, 21.76], [7.43, 7.88, 21.79], [3.73, 10.14, 22.08], [7.54, 10.19, 22.1], [-1.17, -0.45, 13.79]]}, "notes_on_the_results": {"doubts": ["For C as an interstitial, in the perfect crystal: its lowest form has an atom on another element's site, and might come apart. Such forms weren't sought systematically, so other cells may have one that was missed. In r²SCAN, at the relaxations' settings, it lies 0.82 eV under the lowest relaxed form with none, from which its barriers would be that much lower. Its routes don't pass that form, so its barriers assume equilibrium between the forms, and leaving it may take more.", "For C as an interstitial, in the perfect crystal: its lowest form also has Co of the clean cell over 0.7 Å from any site, as when the guest pushes an atom aside or takes its place."]}, "run_times": ["search for forms and paths on the learned potential PET-MAD, 2 runs (97 to 181 atoms): 3 to 9,829 s each on 16 vCPUs (AMD EPYC, Intel Xeon).", "r²SCAN relaxations of forms, paths and saddles in the DFT code, 64 runs (97 to 181 atoms): 92 to 4,467 s each on 8 vCPUs (AMD EPYC, AMD EPYC 9755, Intel Xeon).", "search for forms and paths on the learned potential PET-MAD, 17 runs (97 to 181 atoms): 2 to 2,879 s each on 8 vCPUs (AMD EPYC, Intel Xeon).", "r²SCAN single point, with a search for lower electronic states, in the DFT code, 23 runs (180 to 181 atoms): 63 to 132 s each on one H100.", "PBEsol stresses of the perfect crystal, for its lattice, in the DFT code (3 atoms): 6 s on 16 vCPUs (AMD EPYC).", "PBEsol single point, with a search for lower electronic states, in the DFT code, 4 runs (180 to 181 atoms): 25 to 27 s each on one H100.", "RPBE stresses of the perfect crystal, for its lattice, in the DFT code (3 atoms): 6 s on 16 vCPUs (AMD EPYC).", "RPBE single point, with a search for lower electronic states, in the DFT code, 3 runs (181 atoms): 25 to 51 s each on one H100.", "RPBE single point, with a search for lower electronic states, in the DFT code (180 atoms): 26 s on one H200.", "r²SCAN single point, with a search for lower electronic states, in the DFT code, 5 runs (96 to 97 atoms): 316 to 971 s each on 8 vCPUs (AMD EPYC, AMD EPYC 9755, Intel Xeon).", "PBEsol single point, with a search for lower electronic states, in the DFT code, 3 runs (96 to 97 atoms): 119 to 183 s each on 8 vCPUs (AMD EPYC, AMD EPYC 9755).", "RPBE single point, with a search for lower electronic states, in the DFT code, 3 runs (96 to 97 atoms): 137 to 360 s each on 8 vCPUs (AMD EPYC, AMD EPYC 9755, Intel Xeon)."]}